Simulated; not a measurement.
{"series": "The (001) films of Os2Al3 (Os2Al3 type) with both faces ending in Al that, as cut, lies 1.26 Å above the next layer, of Os", "what_changes": "the thickness", "about": "These values are gathered from the members' own records, and the series may have further members that aren't given here. A pair of members is compared in the methods that have both. The methods disagree on it if two put it in opposite orders, each by more than any stated margin, and it's otherwise too close to tell if one is within that margin. Signs are counted likewise. A percentage is null where the mean size is within the margin. Agreement between methods doesn't show that they're right.", "quantities": [{"quantity": "the ballistic conductance per area along [010], in 1/(fΩ m²)", "methods_and_checks": ["Plane-wave DFT in VASP, for perfect, free-standing cuts through the crystal, relaxed in r²SCAN in their shortest repeat, and scaled to each other method's lattice. PBEsol+SOC has spin–orbit coupling. Sizes are nominal. The ballistic conductance counts the open channels at 300 K, and isn't a resistivity. It hasn't been checked against measurements."], "members": [{"member": "0.71 nm, of Al3Os2", "r²SCAN": 0.503, "PBEsol": 0.502, "RPBE": 0.487, "PBEsol+SOC": 0.521}, {"member": "1.42 nm, of Al6Os4", "r²SCAN": 0.513, "PBEsol": 0.525, "RPBE": 0.507, "PBEsol+SOC": 0.529}, {"member": "2.12 nm, of Al9Os6", "r²SCAN": 0.515, "PBEsol": 0.533, "RPBE": 0.514, "PBEsol+SOC": 0.538}, {"member": "2.83 nm, of Al12Os8", "r²SCAN": 0.52, "PBEsol": 0.539, "RPBE": 0.518, "PBEsol+SOC": 0.545}], "agreement": {"margin": 0.02, "all methods": {"on_each_member's_sign": {"agree": 4, "disagree": 0}, "on_each_pair's_order": {"agree": 0, "disagree": 0, "too_close_to_tell": 6}}, "PBEsol against r²SCAN": {"on_each_member's_sign": {"agree": 4, "disagree": 0}, "on_each_pair's_order": {"agree": 0, "disagree": 0, "too_close_to_tell": 6}, "mean_difference": 0.012, "mean_absolute_difference_as_percent_of_the_mean_size": 2.4, "mean_absolute_difference_in_changes_between_members_as_percent_of_their_mean_size": null}, "RPBE against r²SCAN": {"on_each_member's_sign": {"agree": 4, "disagree": 0}, "on_each_pair's_order": {"agree": 0, "disagree": 0, "too_close_to_tell": 6}, "mean_difference": -0.00625, "mean_absolute_difference_as_percent_of_the_mean_size": 1.2, "mean_absolute_difference_in_changes_between_members_as_percent_of_their_mean_size": null}, "PBEsol+SOC against r²SCAN": {"on_each_member's_sign": {"agree": 4, "disagree": 0}, "on_each_pair's_order": {"agree": 0, "disagree": 0, "too_close_to_tell": 6}, "mean_difference": 0.0205, "mean_absolute_difference_as_percent_of_the_mean_size": 4.0, "mean_absolute_difference_in_changes_between_members_as_percent_of_their_mean_size": null}}}, {"quantity": "the ballistic conductance per area along [110], in 1/(fΩ m²)", "methods_and_checks": ["Plane-wave DFT in VASP, for perfect, free-standing cuts through the crystal, relaxed in r²SCAN in their shortest repeat, and scaled to each other method's lattice. PBEsol+SOC has spin–orbit coupling. Sizes are nominal. The ballistic conductance counts the open channels at 300 K, and isn't a resistivity. It hasn't been checked against measurements."], "members": [{"member": "0.71 nm, of Al3Os2", "r²SCAN": 0.471, "PBEsol": 0.476, "RPBE": 0.459, "PBEsol+SOC": 0.469}, {"member": "1.42 nm, of Al6Os4", "r²SCAN": 0.504, "PBEsol": 0.519, "RPBE": 0.5, "PBEsol+SOC": 0.498}, {"member": "2.12 nm, of Al9Os6", "r²SCAN": 0.518, "PBEsol": 0.538, "RPBE": 0.516, "PBEsol+SOC": 0.514}, {"member": "2.83 nm, of Al12Os8", "r²SCAN": 0.526, "PBEsol": 0.546, "RPBE": 0.524, "PBEsol+SOC": 0.523}], "agreement": {"margin": 0.02, "all methods": {"on_each_member's_sign": {"agree": 4, "disagree": 0}, "on_each_pair's_order": {"agree": 4, "disagree": 0, "too_close_to_tell": 2}}, "PBEsol against r²SCAN": {"on_each_member's_sign": {"agree": 4, "disagree": 0}, "on_each_pair's_order": {"agree": 4, "disagree": 0, "too_close_to_tell": 2}, "mean_difference": 0.015, "mean_absolute_difference_as_percent_of_the_mean_size": 3.0, "mean_absolute_difference_in_changes_between_members_as_percent_of_their_mean_size": 27.9}, "RPBE against r²SCAN": {"on_each_member's_sign": {"agree": 4, "disagree": 0}, "on_each_pair's_order": {"agree": 4, "disagree": 0, "too_close_to_tell": 2}, "mean_difference": -0.005, "mean_absolute_difference_as_percent_of_the_mean_size": 1.0, "mean_absolute_difference_in_changes_between_members_as_percent_of_their_mean_size": 17.9}, "PBEsol+SOC against r²SCAN": {"on_each_member's_sign": {"agree": 4, "disagree": 0}, "on_each_pair's_order": {"agree": 4, "disagree": 0, "too_close_to_tell": 2}, "mean_difference": -0.00375, "mean_absolute_difference_as_percent_of_the_mean_size": 0.7, "mean_absolute_difference_in_changes_between_members_as_percent_of_their_mean_size": 7.3}}}, {"quantity": "the excess energy over the bulk and any surplus element, for the nominal surface, as a mean of both faces, in J/m²", "methods_and_checks": ["Plane-wave DFT in VASP, for perfect, free-standing cuts through the crystal, relaxed in r²SCAN in their shortest repeat, and scaled to each other method's lattice. PBEsol+SOC has spin–orbit coupling. Sizes are nominal. The ballistic conductance counts the open channels at 300 K, and isn't a resistivity. It hasn't been checked against measurements."], "members": [{"member": "0.71 nm, of Al3Os2", "r²SCAN": 1.7, "PBEsol": 1.76, "RPBE": 1.49}, {"member": "1.42 nm, of Al6Os4", "r²SCAN": 1.57, "PBEsol": 1.64, "RPBE": 1.37}, {"member": "2.12 nm, of Al9Os6", "r²SCAN": 1.57, "PBEsol": 1.64, "RPBE": 1.37}, {"member": "2.83 nm, of Al12Os8", "r²SCAN": 1.57, "PBEsol": 1.64, "RPBE": 1.37}], "agreement": {"margin": 0.03, "all methods": {"on_each_member's_sign": {"agree": 4, "disagree": 0}, "on_each_pair's_order": {"agree": 3, "disagree": 0, "too_close_to_tell": 3}}, "PBEsol against r²SCAN": {"on_each_member's_sign": {"agree": 4, "disagree": 0}, "on_each_pair's_order": {"agree": 3, "disagree": 0, "too_close_to_tell": 3}, "mean_difference": 0.0675, "mean_absolute_difference_as_percent_of_the_mean_size": 4.2, "mean_absolute_difference_in_changes_between_members_as_percent_of_their_mean_size": 7.7}, "RPBE against r²SCAN": {"on_each_member's_sign": {"agree": 4, "disagree": 0}, "on_each_pair's_order": {"agree": 3, "disagree": 0, "too_close_to_tell": 3}, "mean_difference": -0.202, "mean_absolute_difference_as_percent_of_the_mean_size": 12.6, "mean_absolute_difference_in_changes_between_members_as_percent_of_their_mean_size": 7.7}}}]}